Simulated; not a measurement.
{"title": "Diffusion of Pd through TiSi, as an interstitial", "series": ["Guests in TiSi, between the sites", "Pd in silicides, between the sites"], "method": "Plane-wave PAW DFT in our DFT code, in a neutral periodic cell of the ideal crystal, of fixed size, at 0 K, with no zero-point energy or spin–orbit coupling. The learned potential PET-MAD-S 1.6 proposed starting structures, and gives none of the values. r²SCAN relaxed them with quicker settings: a 2×2×2 k-mesh, a smearing of 0.2 eV, coarser grids, larger cores for a host's late metals, and plane waves that fade out around 390 eV. r²SCAN's energies are single points at those structures, on a 6×6×5 mesh (interpolated from a coarser one) with that cutoff at 390 eV and a search for lower electronic and magnetic states, and are extrapolated from a smearing of 0.1 eV to none. PBEsol, RPBE and optB86b-vdW gave single points on the coarse mesh, with spin only where r²SCAN has moments and with those structures stretched to each one's own lattice, and take r²SCAN's correction for the mesh.", "search": "The potential found 8 forms and tried 45 paths between them. r²SCAN then made 13 relaxations, screened the saddles that could matter by single points, and made 2 climbing-image elastic bands, from bent starts. No saddle's vibrations were calculated. The search lets the guest push out a host atom that stays near, but adds no other defect to the ideal crystal. This is diffusion through the perfect lattice, while in a real film grain boundaries are often much faster.", "definitions": "The migration barrier is the highest saddle of the lowest path found on which the guest can travel without end, over the defect's lowest form. The highest saddle over the guest's own element is the solution energy plus the barrier. The guest comes from face-centred cubic Pd. A relaxation volume is by how much the defect would swell the crystal at a fixed shape (which the bulk modulus also assumes), and directions are on the conventional cell's three axes.", "known_errors": "Interstitials' barriers in compounds haven't been checked against measurements. In tests, a final mesh 1.6 times as dense moved 9 barriers by 0.01 eV on average (0.4% of their size, and 0.03 eV at most), and 21 vacancies' formation energies by 0.03 eV on average (1.4% of their size, and 0.13 eV at most). Cells of twice the size moved 14 barriers by 0.09 eV on average (3.0% of their size, and 0.39 eV at most), and 12 vacancies' formation energies by 0.07 eV on average (2.3% of their size, and 0.29 eV at most). VASP in our DFT code's place moved 7 barriers by 0.01 eV on average (0.3% of their size, and 0.02 eV at most), and 4 vacancies' formation energies by 0.01 eV on average (0.3% of their size, and 0.02 eV at most). The search can miss a lower path or form. Of 53 routes that a test searched again, twice as hard and with other potentials, 4 ended with a saddle or a resting form over 0.1 eV lower, and 2 with one that much higher, by up to 23% of the barrier. ", "host": {"name": "TiSi", "structure": "FeB type", "space_group": "Pnma (62)", "r²SCAN lattice constants, Å": [6.507, 3.631, 4.99], "r²SCAN bulk modulus, GPa": 155, "supercell": "96 sites, at least 11.91 Å from their images", "formation energy, eV per atom": {"r²SCAN": -0.81, "PBEsol": -0.85, "RPBE": -0.74, "optB86b-vdW": -0.77}, "r²SCAN mean Bader charges, e": {"Ti": 1.26, "Si": -1.26}, "r²SCAN chemical potentials, in eV from the pure elements'": {"Ti-rich": {"Ti": 0.0, "Si": -1.61}, "Si-rich": {"Ti": -1.61, "Si": 0.0}}}, "values": {"migration barrier, eV": {"r²SCAN": 1.58, "PBEsol": 1.58, "RPBE": 1.48, "optB86b-vdW": 1.49}, "solution energy, eV": {"r²SCAN": 3.14, "PBEsol": 3.05, "RPBE": 2.94, "optB86b-vdW": 3.05}, "highest saddle over the guest's own element, eV": {"r²SCAN": 4.72, "PBEsol": 4.62, "RPBE": 4.42, "optB86b-vdW": 4.54}, "directions": "That barrier is for travel along [0 1 0] or any equivalent.", "migration barrier in all three dimensions, eV": {"r²SCAN": 1.86, "PBEsol": 1.82, "RPBE": 1.72, "optB86b-vdW": 1.74}, "agreement": "r²SCAN, PBEsol, RPBE and optB86b-vdW put the migration barrier from 1.48 to 1.58 eV, a spread of 6% of r²SCAN's value."}, "rates": {"about": "Each is log₁₀ of a rate in s⁻¹, as ν exp(−E/kT) with that functional's energy. ν is 3.5 THz, the frequency in a sine-shaped well of the limiting hop's r²SCAN height, length and mass. That leaves out the entropy and the number of equivalent hops, which can add two or more decades, and an error of 0.1 eV is 0.75 decades at 400 °C.", "one interstitial's passages over the highest saddle": {"100 °C": {"r²SCAN": -8.7, "PBEsol": -8.7, "RPBE": -7.5, "optB86b-vdW": -7.5}, "400 °C": {"r²SCAN": 0.7, "PBEsol": 0.7, "RPBE": 1.5, "optB86b-vdW": 1.4}, "800 °C": {"r²SCAN": 5.1, "PBEsol": 5.1, "RPBE": 5.6, "optB86b-vdW": 5.6}}}, "the lowest form, in r²SCAN": {"form": "The guest lies off the sites, 1.96 Å from the nearest.", "guest's nearest atoms' distances, Å": {"Si": [2.35, 2.45, 2.45, 2.46], "Ti": [2.36, 2.38, 2.38, 2.43]}, "guest's Bader charge, e": -1.35, "guest's Bader volume, Å³": 16.9, "guest's moment, μB": 0.0, "relaxation volume, Å³": 23.4, "atoms around the guest (x y z from it, Å)": "Si -1.12 0.00 -2.06; Ti -2.28 0.00 0.59; Ti 0.49 2.11 -1.00; Ti 0.49 -2.11 -1.00; Ti 1.58 0.00 1.85; Si -0.47 1.83 1.57; Si -0.47 -1.83 1.57; Si 2.26 0.00 -0.96; Si -1.06 0.00 3.05; Si 2.81 1.85 0.49; Si 2.81 -1.85 0.49"}, "the highest saddle, in r²SCAN": {"on a hop in which": "the guest moves 2.43 Å", "guest's nearest atoms' distances, Å": {"Ti": [2.2, 2.22], "Si": [2.24, 2.29]}, "guest's Bader charge, e": -1.34, "guest's Bader volume, Å³": 18.6, "guest's moment, μB": 0.0, "relaxation volume, Å³": 24.9, "atoms around the guest (x y z from it, Å)": "Ti -1.54 -1.10 -1.12; Ti 1.62 1.22 0.91; Si -0.25 -0.94 2.01; Si 0.36 1.00 -2.03; Ti -2.09 0.92 1.81; Ti 1.21 -2.64 0.61; Ti -1.10 2.72 -0.69; Ti 2.19 -0.84 -1.89; Si -2.99 0.96 -0.80; Si 0.35 -2.67 -1.85; Si 3.08 -0.86 0.70; Si -0.24 2.76 1.76; Si 0.36 0.98 3.27"}, "path": {"about": "Energies here are r²SCAN's with the quicker settings, over form A, which is the lowest with the final ones. These hops can be repeated without end, and each round advances the guest by 1.82 Å along [0 1 0] on average.", "forms": {"A": {"energy, eV": 0.0, "form": "The guest lies off the sites, 1.96 Å from the nearest."}}, "hops": [{"from": "A", "to": "A", "in which": "the guest moves 2.43 Å", "top, eV": 1.58}]}, "run_times": ["r²SCAN relaxation of the perfect supercell, in our DFT code (96 atoms): 67 s on 16 vCPUs (AMD EPYC).", "r²SCAN single points at the full cutoff, on the fine mesh with a search for lower electronic states, and on the coarse mesh, in our DFT code, 4 runs (96 to 97 atoms): 22 to 31 s each on one H100.", "single points in PBEsol, RPBE, optB86b-vdW, in our DFT code, 2 runs (96 to 97 atoms): 13 to 17 s each on one H100.", "relaxations of a reference crystal or molecule in each functional, in our DFT code, 8 runs (1 to 8 atoms): 5 to 53 s each on 8 vCPUs (AMD EPYC, Intel Xeon).", "a search for forms and paths with the learned potential PET-MAD-S 1.6, which only proposes structures (97 atoms): 840 s on 8 vCPUs (Intel Xeon).", "a stretch of the search for the lowest path, which is many r²SCAN relaxations and elastic bands, in our DFT code (97 atoms): 77 s on one H100."]}